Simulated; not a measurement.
{"material": "amorphous Si₅₉Sr₃₅Al₆ oxide", "family": "silicate, aluminate and oxynitride glasses", "design": {"Al": 6, "Mg": 0, "Sr": 35, "La": 0, "Y": 0, "Sc": 0, "Ta": 0, "Ti": 0, "nitrogen": 0}, "nominal_atomic_percent": {"Si": 22.52, "Sr": 13.36, "Al": 2.29, "O": 61.83}, "method": "One small cell of this glass, which a learned potential quenched from the melt. r²SCAN in the DFT code relaxed the atoms without spin, in a cell whose volume the potential had set, and HSE06 was run on the result. A gap lies between a cell's highest filled and lowest empty levels at Γ, so tail and defect states count. The formation energy is from the elements' crystals and O₂ and N₂ molecules, with no correction. The quench is many orders of magnitude faster than any real melt's, and the glass has no hydrogen or pores, so a deposited film may be denser or lighter. This composition may crystallise or unmix when it is really melted.", "check_against_measurements": "None of these values has been checked against measurements.", "atoms_in_the_cell": {"Al": 2, "O": 50, "Si": 18, "Sr": 11}, "shows_crystalline_order": false, "formation_energy_ev_per_atom": -3.072, "r2scan_gap_ev": 4.438, "hse06_gap_ev": 5.504, "relaxation": {"converged": true, "steps": 5, "energy_change_ev": -0.105, "largest_force_left_ev_per_angstrom": 0.052}, "structure_from_the_learned_potential": {"cubic_cell_side_angstrom": 10.655, "positions_angstrom": {"Al": [[1.265, 3.603, 10.16], [7.109, 9.196, 3.114]], "O": [[7.961, 4.983, 8.177], [0.219, 10.132, 4.467], [8.525, 9.233, 4.172], [10.575, 7.712, 3.31], [7.816, 2.436, 8.376], [2.69, 7.762, 3.595], [4.89, 5.25, 3.571], [1.15, 1.88, 9.99], [4.288, 7.665, 10.272], [10.369, 4.621, 10.019], [2.069, 7.68, 7.023], [9.094, 8.115, 10.461], [5.987, 4.053, 9.548], [3.729, 3.918, 5.471], [1.292, 7.666, 1.178], [2.456, 4.423, 0.517], [5.374, 2.56, 3.722], [3.019, 3.426, 2.94], [6.709, 1.808, 0.119], [1.376, 0.48, 2.287], [10.622, 6.411, 7.973], [4.499, 0.038, 6.534], [7.348, 0.023, 2.112], [1.406, 5.598, 2.715], [9.956, 3.8, 7.385], [1.578, 4.282, 8.487], [7.641, 8.143, 8.198], [9.137, 4.373, 2.919], [7.111, 6.414, 10.178], [0.597, 3.328, 1.742], [10.339, 2.03, 3.829], [4.496, 9.742, 1.193], [7.598, 6.772, 5.877], [2.099, 1.179, 4.712], [5.584, 8.383, 6.427], [5.298, 1.787, 8.488], [6.903, 7.57, 2.583], [10.385, 8.094, 5.913], [1.129, 5.64, 5.687], [8.782, 2.092, 1.763], [4.429, 10.039, 9.104], [8.849, 0.331, 10.456], [5.777, 9.908, 4.218], [2.792, 1.151, 8.029], [7.783, 3.45, 5.85], [5.777, 6.265, 7.854], [1.326, 9.918, 9.288], [7.122, 0.028, 6.354], [6.545, 9.075, 10.308], [0.329, 0.913, 7.512]], "Si": [[7.907, 0.973, 0.906], [0.031, 4.844, 8.425], [5.82, 9.914, 5.861], [9.854, 3.004, 2.554], [10.003, 8.741, 4.457], [4.893, 9.152, 10.418], [4.317, 0.6, 8.079], [0.872, 0.83, 3.748], [1.325, 0.809, 8.792], [1.44, 7.26, 2.735], [4.325, 3.762, 3.984], [1.96, 4.237, 2.033], [6.464, 2.503, 9.338], [8.321, 3.639, 7.322], [6.748, 7.372, 7.027], [0.706, 6.898, 6.555], [7.632, 7.972, 9.858], [6.622, 5.417, 8.974]], "Sr": [[0.105, 9.851, 0.704], [3.648, 6.346, 5.632], [4.644, 7.174, 2.014], [9.478, 6.184, 1.213], [7.295, 5.346, 4.14], [2.082, 7.469, 9.507], [7.51, 1.52, 4.373], [8.805, 10.584, 8.07], [3.919, 0.711, 2.819], [1.933, 9.973, 6.302], [1.554, 3.149, 6.163]]}}, "structure_relaxed_by_dft": {"cubic_cell_side_angstrom": 10.655, "positions_angstrom": {"Al": [[1.286, 3.629, 10.132], [7.084, 9.192, 3.115]], "O": [[7.946, 4.993, 8.176], [0.213, 10.137, 4.453], [8.514, 9.21, 4.159], [10.564, 7.715, 3.305], [7.815, 2.455, 8.387], [2.66, 7.745, 3.632], [4.867, 5.261, 3.59], [1.181, 1.909, 9.955], [4.299, 7.659, 10.283], [10.374, 4.638, 10.007], [2.053, 7.681, 7.047], [9.091, 8.084, 10.517], [5.977, 4.051, 9.559], [3.675, 3.917, 5.45], [1.31, 7.632, 1.189], [2.444, 4.465, 0.512], [5.353, 2.58, 3.714], [3.006, 3.423, 2.917], [6.711, 1.79, 0.117], [1.364, 0.489, 2.277], [10.6, 6.423, 7.972], [4.531, 0.026, 6.545], [7.355, 0.006, 2.096], [1.401, 5.581, 2.736], [9.949, 3.805, 7.397], [1.578, 4.319, 8.458], [7.672, 8.127, 8.225], [9.108, 4.34, 2.89], [7.107, 6.4, 10.194], [0.586, 3.326, 1.704], [10.358, 2.044, 3.817], [4.514, 9.726, 1.209], [7.63, 6.748, 5.908], [2.099, 1.181, 4.71], [5.651, 8.399, 6.429], [5.313, 1.773, 8.495], [6.845, 7.563, 2.625], [10.395, 8.117, 5.91], [1.1, 5.663, 5.687], [8.815, 2.05, 1.731], [4.459, 10.018, 9.126], [8.847, 0.295, 10.436], [5.796, 9.943, 4.238], [2.809, 1.099, 8.031], [7.791, 3.455, 5.855], [5.785, 6.288, 7.879], [1.279, 9.935, 9.29], [7.16, 0.058, 6.365], [6.564, 9.051, 10.353], [0.347, 0.943, 7.499]], "Si": [[7.919, 0.941, 0.888], [0.031, 4.861, 8.417], [5.867, 9.93, 5.877], [9.858, 2.989, 2.532], [9.995, 8.748, 4.451], [4.919, 9.134, 10.44], [4.337, 0.572, 8.09], [0.873, 0.83, 3.738], [1.328, 0.817, 8.783], [1.427, 7.242, 2.752], [4.304, 3.776, 3.98], [1.938, 4.233, 2.023], [6.471, 2.501, 9.342], [8.317, 3.653, 7.323], [6.78, 7.371, 7.047], [0.696, 6.915, 6.562], [7.646, 7.957, 9.883], [6.618, 5.421, 8.985]], "Sr": [[0.099, 9.82, 0.745], [3.589, 6.325, 5.601], [4.593, 7.152, 2.014], [9.522, 6.138, 1.188], [7.292, 5.401, 4.111], [2.102, 7.499, 9.512], [7.455, 1.562, 4.372], [8.846, 10.575, 8.072], [3.893, 0.752, 2.751], [1.951, 9.972, 6.276], [1.513, 3.164, 6.122]]}}, "run_times": ["a learned potential's quench at 7 K/ps in LAMMPS, 4 melts to a run, 4 runs (398 to 401 atoms): 3,594 to 3,720 s each on 4 vCPUs (AMD EPYC).", "a learned potential's quench of 6 small cells in LAMMPS (81 atoms): 178 s on 4 vCPUs (AMD EPYC).", "r²SCAN relaxation, 6 runs (79 to 81 atoms): 24 to 103 s each on 16 vCPUs (AMD EPYC, Intel Xeon).", "r²SCAN single point, 6 runs (79 to 81 atoms): 6 to 18 s each on 16 vCPUs (AMD EPYC).", "HSE06 single point, 6 runs (79 to 81 atoms): 14 to 40 s each on 16 vCPUs (AMD EPYC, Intel Xeon)."]}